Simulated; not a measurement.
{"title": "Ordered monolayers of R–PO(OH)₂ (R = 1H,1H,2H,2H-perfluorohexyl) on bare NiAl(110)", "method": "Plane-wave PAW DFT in VASP 6.6.1, at 0 K with no vibrations. rev-vdW-DF2 relaxed the structures, and r²SCAN+rVV10, optB88-vdW and BEEF-vdW are single points on those. The three vdW-DFs use VASP's recommended PAW datasets at 500 eV, and r²SCAN+rVV10 harder ones at 600 eV. The single points have real-space projectors, a dipole correction and on a metal a finer mesh of k-points than the relaxations. Smearing is Gaussian, of 0.15 eV on a metal and otherwise 0.03, and energies are extrapolated to none. At each density, rigid molecules with extended chains were packed from random starts, the learned potential PET-MAD-S with D3 relaxed and varied the best of those, and DFT relaxed the lowest few. The free molecule is the lowest of up to four conformers, with its chain extended. A second search on the potential began from the lowest arrangements of the heads and their protons that it had found with ethyl tails.", "known_errors": "This kind of calculation missed our marks against measured monolayers, each of which was compared at its measured density, or else at the one with the lowest energy per molecule. For 33 layers the change of work function was off by 0.5 to 0.6 eV (69 to 87%, by the functional), mostly too negative, which is about as poor as guessing one value. Only 8 of those were measured from a clean face, and there rev-vdW-DF2 was off by 0.4 eV (56%). The tilts of 22 were off by 23° (109%), mostly too large. The thicknesses of 13 were off by 18%, and the densities of 18 by 19%, both mostly too small. The energies are unchecked. A second, harder search of 55 random layers found a packing over 0.1 eV lower for 3 of them, by up to 0.3 eV (16%). It moved their changes of work function, which depend strongly on the packing, by about 0.14 eV (12%) on average, and by up to 1.6 eV. Finer k-points moved 16 layers' energies by at most 0.02 eV (0.3% on average). The layer is a perfect crystal with at most three molecules in its cell, on a flat face. So small a cell can space the heads unevenly, which overstates a layer's crowding. A real layer has disordered chains, domains and pinholes, and may rebuild the face, as thiolates do on Cu, Ag and Au by binding adatoms. The search started from the stated form of the head, with acidic protons free to move, so another form may be lower. No barrier to forming the layer, or to its falling apart, was calculated. The energies leave out the entropy that a gas loses on binding, and any solvent, so they don't by themselves say which density forms. ", "face": {"name": "bare NiAl(110)", "made": "The slab was cut from the bulk crystal, with 4 atomic layers. The lowest 2 are held at the bulk's places. It keeps the lattice constants of r²SCAN+rVV10, and was relaxed again in each layer's own cell."}, "molecule": {"formula": "C₆H₆F₉O₃P", "smiles": "OP(=O)(O)CCC(F)(F)C(F)(F)C(F)(F)C(F)(F)F", "R": "1H,1H,2H,2H-perfluorohexyl"}, "equation": "R–PO(OH)₂ → RPO₃H* + ½ H₂", "notation": "* marks what is on the face, and a negative energy is downhill from the clean face and the gas. A tilt is from the face's normal, and the thickness runs from the clean face's highest atom to each molecule's highest, both other than H, and is averaged over the cell's molecules. The change of work function is that of the vacuum level over the face, against that under the slab.", "layers": [{"molecules_per_nm²": 3.46, "area_per_molecule_Å²": 28.9, "molecules_in_the_cell": 2, "k_points": "4×8", "energy_of_the_equation_per_molecule_eV": {"rev-vdW-DF2": -2.74, "r²SCAN+rVV10": -2.91, "optB88-vdW": -3.21, "BEEF-vdW": -2.56}, "energy_per_area_in_rev-vdW-DF2_eV_per_nm²": -9.5, "change_of_work_function_eV": {"rev-vdW-DF2": -0.22, "r²SCAN+rVV10": -0.31, "optB88-vdW": -0.19, "BEEF-vdW": -0.15}, "work_function_of_the_clean_slab_eV": {"rev-vdW-DF2": 4.91, "r²SCAN+rVV10": 4.88, "optB88-vdW": 4.89, "BEEF-vdW": 4.91}, "tilt_of_each_tail_degrees": [43, 36], "thickness_Å": 10.1, "gauche_bonds_within_the_cell's_tails": 0, "each_molecule's_bonds_to_the_face_Å": ["O–Al 1.86, O–Al 1.92", "O–Al 1.90, O–Al 1.90"], "packings_relaxed_with_the_potential": 239, "DFT's_other_packings_above_it_eV_per_molecule": [0.12, 0.14]}, {"molecules_per_nm²": 2.89, "area_per_molecule_Å²": 34.6, "molecules_in_the_cell": 1, "k_points": "6×8", "energy_of_the_equation_per_molecule_eV": {"rev-vdW-DF2": -2.68, "r²SCAN+rVV10": -2.83, "optB88-vdW": -3.11, "BEEF-vdW": -2.51}, "energy_per_area_in_rev-vdW-DF2_eV_per_nm²": -7.7, "change_of_work_function_eV": {"rev-vdW-DF2": -0.38, "r²SCAN+rVV10": -0.47, "optB88-vdW": -0.38, "BEEF-vdW": -0.32}, "work_function_of_the_clean_slab_eV": {"rev-vdW-DF2": 4.91, "r²SCAN+rVV10": 4.88, "optB88-vdW": 4.89, "BEEF-vdW": 4.91}, "tilt_of_each_tail_degrees": [50], "thickness_Å": 9.2, "gauche_bonds_within_the_cell's_tails": 0, "each_molecule's_bonds_to_the_face_Å": ["O–Al 1.86, O–Al 1.92"], "packings_relaxed_with_the_potential": 240, "DFT's_other_packings_above_it_eV_per_molecule": [0.02, 0.12]}, {"molecules_per_nm²": 2.47, "area_per_molecule_Å²": 40.4, "molecules_in_the_cell": 2, "k_points": "4×6", "energy_of_the_equation_per_molecule_eV": {"rev-vdW-DF2": -2.59, "r²SCAN+rVV10": -2.71, "optB88-vdW": -2.98, "BEEF-vdW": -2.45}, "energy_per_area_in_rev-vdW-DF2_eV_per_nm²": -6.4, "change_of_work_function_eV": {"rev-vdW-DF2": -0.79, "r²SCAN+rVV10": -0.87, "optB88-vdW": -0.77, "BEEF-vdW": -0.73}, "work_function_of_the_clean_slab_eV": {"rev-vdW-DF2": 4.89, "r²SCAN+rVV10": 4.85, "optB88-vdW": 4.87, "BEEF-vdW": 4.88}, "tilt_of_each_tail_degrees": [54, 48], "thickness_Å": 8.9, "gauche_bonds_within_the_cell's_tails": 0, "each_molecule's_bonds_to_the_face_Å": ["O–Al 1.88, O–Al 1.89", "O–Al 1.86, O–Al 1.88"], "packings_relaxed_with_the_potential": 239, "DFT's_other_packings_above_it_eV_per_molecule": [0.02, 0.06, 0.16]}], "between_the_densities": {"molecules_per_nm²_with_the_lowest_energy_per_molecule": {"rev-vdW-DF2": 3.46, "r²SCAN+rVV10": 3.46, "optB88-vdW": 3.46, "BEEF-vdW": 3.46}, "one_density_is_within_0.05_eV_of_the_lowest_in_every_method": true, "energy_of_each_added_molecule_eV": {"from 2.47 to 2.89 per nm²": {"rev-vdW-DF2": -3.2, "r²SCAN+rVV10": -3.5, "optB88-vdW": -3.9, "BEEF-vdW": -2.9}, "from 2.89 to 3.46 per nm²": {"rev-vdW-DF2": -3.1, "r²SCAN+rVV10": -3.3, "optB88-vdW": -3.7, "BEEF-vdW": -2.8}}, "note": "An added molecule's energy is a small difference between two layers, which magnifies their errors several times."}, "structure_of_one_layer": {"molecules_per_nm²": 3.46, "cell_Å": [[-8.572, 8.082, 0.0], [-2.857, -4.041, 0.0], [0.0, 0.0, 36.0]], "atoms_Å": ["Ni -2.86 2.02 1.00 held", "Al -4.29 4.04 1.00 held", "Ni -5.71 4.04 3.02 held", "Al -7.14 2.02 3.02 held", "Ni -8.58 2.02 5.03", "Al -7.13 4.04 5.02", "Ni -8.53 4.05 6.91", "Al -7.09 6.08 7.34", "Ni -8.57 6.06 1.00 held", "Al -1.43 0.00 1.00 held", "Ni -2.86 0.00 3.02 held", "Al -4.29 -2.02 3.02 held", "Ni -2.86 2.02 5.13", "Al -4.29 -0.01 5.04", "Ni -5.75 -0.02 6.92", "Al -4.34 1.99 7.40", "Ni -2.86 -2.02 1.00 held", "Al -4.29 0.00 1.00 held", "Ni -5.71 0.00 3.02 held", "Al -4.29 2.02 3.02 held", "Ni -5.69 2.02 5.03", "Al -4.29 4.05 5.02", "Ni -5.70 4.03 6.93", "Al -7.13 2.02 7.16", "Ni -8.57 2.02 1.00 held", "Al -10.00 4.04 1.00 held", "Ni 0.00 0.00 3.02 held", "Al -1.43 -2.02 3.02 held", "Ni -2.86 -2.02 5.04", "Al -1.44 -0.00 5.02", "Ni -2.85 -0.01 6.91", "Al -4.27 -2.02 7.44", "Ni -5.71 2.02 1.00 held", "Al -7.14 4.04 1.00 held", "Ni -8.57 4.04 3.02 held", "Al -7.14 6.06 3.02 held", "Ni -8.58 6.07 5.13", "Al -10.00 4.05 5.05", "Ni -0.04 0.02 6.90", "Al -1.45 -2.03 7.41", "O -7.22 6.15 9.19", "P -8.48 6.33 10.05", "O -9.79 5.99 9.32", "O -8.49 7.81 10.65", "C -8.36 5.25 11.47", "C -7.03 5.37 12.23", "C -6.90 4.21 13.20", "F -8.01 4.15 14.01", "F -6.85 3.01 12.49", "C -5.64 4.28 14.10", "F -4.54 4.19 13.27", "F -5.63 5.50 14.72", "C -5.50 3.19 15.21", "F -6.58 3.25 16.04", "F -5.47 1.96 14.60", "C -4.23 3.29 16.11", "F -4.20 2.22 16.93", "F -3.10 3.30 15.37", "F -4.27 4.41 16.86", "H -8.20 8.52 10.02", "H -9.22 5.42 12.13", "H -8.47 4.24 11.04", "H -6.17 5.33 11.54", "H -6.98 6.31 12.80", "O -4.49 -1.97 9.32", "P -5.79 -1.70 10.10", "O -7.06 -2.08 9.30", "O -5.82 -0.19 10.60", "C -5.85 -2.68 11.60", "C -4.69 -2.46 12.57", "C -4.71 -3.53 13.65", "F -5.89 -3.48 14.36", "F -4.66 -4.79 13.06", "C -3.52 -3.44 14.65", "F -2.36 -3.62 13.92", "F -3.51 -2.17 15.17", "C -3.50 -4.45 15.83", "F -4.65 -4.30 16.56", "F -3.46 -5.72 15.32", "C -2.31 -4.32 16.83", "F -2.43 -5.30 17.76", "F -1.12 -4.47 16.20", "F -2.33 -3.13 17.46", "H -5.43 0.48 9.98", "H -6.83 -2.48 12.09", "H -5.87 -3.72 11.24", "H -3.72 -2.52 12.05", "H -4.76 -1.48 13.07"]}, "run_times": ["rev-vdW-DF2 relaxation of a molecule in VASP, with the learned potential PET-MAD-S choosing the steps, 4 runs (25 atoms): 534 to 1,368 s each on 32 vCPUs (AMD EPYC, Intel Xeon).", "single points of a molecule in VASP, in rev-vdW-DF2, optB88-vdW, BEEF-vdW (25 atoms): 725 s on 32 vCPUs (AMD EPYC).", "single points of a molecule in VASP, in r²SCAN+rVV10 (25 atoms): 370 s on 32 vCPUs (AMD EPYC).", "rev-vdW-DF2 relaxation of a molecule in VASP, with the learned potential PET-MAD-S choosing the steps (2 atoms): 160 s on 8 vCPUs (AMD EPYC).", "single points of a molecule in VASP, in rev-vdW-DF2, optB88-vdW, BEEF-vdW (2 atoms): 206 s on 8 vCPUs (AMD EPYC).", "single points of a molecule in VASP, in r²SCAN+rVV10 (2 atoms): 183 s on 8 vCPUs (AMD EPYC).", "search over packings with the learned potential PET-MAD-S and D3, 12 runs (64 to 104 atoms): 327 to 834 s each on 32 vCPUs (AMD EPYC, Intel Xeon).", "rev-vdW-DF2 relaxation in VASP, with the learned potential PET-MAD-S choosing the steps, 12 runs (56 to 104 atoms): 941 to 26,443 s each on 32 vCPUs (AMD EPYC, Intel Xeon).", "rev-vdW-DF2 relaxation in VASP, with the learned potential PET-MAD-S choosing the steps, 8 runs (24 to 48 atoms): 662 to 5,051 s each on 16 vCPUs (AMD EPYC, Intel Xeon).", "single points in VASP, in rev-vdW-DF2, optB88-vdW, BEEF-vdW, 5 runs (56 to 104 atoms): 2,915 to 6,342 s each on 32 vCPUs (AMD EPYC, Intel Xeon).", "single points in VASP, in r²SCAN+rVV10, 6 runs (24 to 104 atoms): 2,784 to 19,521 s each on 32 vCPUs (AMD EPYC).", "single points in VASP, in rev-vdW-DF2, with spin, 2 runs (88 to 104 atoms): 1,050 to 1,973 s each on 32 vCPUs (AMD EPYC, Intel Xeon).", "single points in VASP, in rev-vdW-DF2, optB88-vdW, BEEF-vdW, 3 runs (24 to 48 atoms): 1,406 to 2,320 s each on 16 vCPUs (AMD EPYC, Intel Xeon).", "search over packings with the learned potential PET-MAD-S and D3, 6 runs (36 to 48 atoms): 182 to 377 s each on 16 vCPUs (AMD EPYC).", "single points in VASP, in rev-vdW-DF2, with spin (48 atoms): 780 s on 16 vCPUs (AMD EPYC)."]}